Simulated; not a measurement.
{"reaction": "Sn(CH3)4 + SiHCl → Sn(SiHClCH3)(CH3)3", "what": "Insertion in the gas: SiHCl inserts into the Sn–CH3 bond.", "about": "One reaction of two uncharged molecules in the gas. The first is a precursor for atomic layer or chemical vapour deposition, a fragment of one or the product of its earlier exchanges, and the other a co-reactant, etchant, by-product or radical that it may meet. Such reactions run where doses overlap, and are only analogues of those on a surface. The reaction was listed by rule, so the same pair may react faster in another way, and its molecules may never have been made. Each is taken as a monomer, though some, such as BH3 and many of Al's, dimerise. Formulas show which atoms are joined, and no multiple bonds.", "method": {"program": "PySCF 2.15.1, in Gaussian basis sets with density fitting. Elements beyond Kr have scalar-relativistic core potentials, and lighter ones no relativity.", "search": "The learned potential OrbMol-v2 searched each molecule's shapes, conformers and spins. It sought the path from random guesses with the bonds half made, and by drawing the free molecules together, and followed each saddle down on both sides. Isomers of one complex are taken to interconvert freely.", "structures": "The lowest few forms of each molecule and the lowest path's saddles were relaxed in ωB97X-D3(BJ), in def2-TZVP with def2-SVP on C and H. So were that path's intermediates, and the reactants' complex and the deepest one where the potential binds them by over 34 kJ/mol, in one whole spin. That functional also gave the harmonic vibrations (by finite differences), the dipoles, the Mayer bond orders and the Hirshfeld charges, whose free atoms are spherical, spin-restricted Hartree–Fock ones.", "energies": "Single points on those structures in def2-TZVPD, with no counterpoise correction. ωB97M-V is the main method, and each molecule has the spin that is lowest in it. Open shells are unrestricted, and so is a singlet saddle, pair's complex or molecule with a partly filled d shell, where ωB97X-D3(BJ) finds that lower. Those states were tested for stability only in that functional, from which the others start. The d⁰ molecules of Cr, Ru and Os were tested too, unless a doubt says otherwise, but are taken as open shells only where all four functionals prefer that by 8 kJ/mol or more, since exact exchange favours it. Other singlet molecules are restricted and untested. r²SCAN has no exact exchange, and usually puts barriers too low. Spin–orbit coupling is left out, but for the levels of free O, OH and halogen atoms, which are from separate first-order PBE0 runs in our DFT code.", "CCSD(T)": "On restricted Hartree–Fock orbitals with a frozen core, in def2-TZVPP, plus MP2's change on going to def2-QZVPP. It isn't extrapolated to a complete basis. Transition metals' outer s and p shells, and the d shells of Ga to Br and In to I, are correlated in these valence bases with no counterpoise correction, which overbinds their saddles and complexes (by up to 26 kJ/mol, or 39%, in a few tests in MP2).", "thermal_terms": "Ideal gases at 1 bar, of rigid rotors with unscaled harmonic vibrations, each in one conformer. The entropy of modes under about 100 cm⁻¹ is damped by Grimme's formula. All the methods share these terms.", "rates": "Transition-state theory from the free reactants over each saddle, with Eckart's tunnelling. That is in series with their meeting, as hard spheres 5 Å across, and with the products' parting, by detailed balance with such a meeting (or for a single product, with its falling apart at kT/h). They're forward rates, in the limit of high pressure, with any complex in a steady state. An error of 10 kJ/mol changes one eightfold at 300 °C. The shared entropies' error can be tenfold too, and isn't in the spread."}, "known_errors": ["Against measurements on small molecules, ωB97M-V missed three of our five marks. Its reaction enthalpies are off by 7 kJ/mol on average (8%) in 27 cases with no transition metal, which passed, and by 20 (24%) in 14 with one, which missed. Its 16 rates of abstraction are off threefold on average, which passed. Its 12 other rates are off twentyfold, and their changes between like cases by 106%, which missed. The worst are its only two of transition metals: Ti(NMe2)4 with NH3 is ten million times too slow, for no known reason, and Fe(CO)4 with H2, which changes spin, 20,000 times too fast. Its 20 activation energies are off by 7 kJ/mol (42%), which missed. In that order CCSD(T), which lacks that Ti case, is off by 6%, 16%, elevenfold, eightfold and 21%. Four more cases have no calculated rate. Nearly all the rates are of silanes and germanes, and none is of Mo, W, Ru, Rh or Ir, nor of an exchange between centres, a silylation, an addition to an oxo or a transfer of O.", "In 47 random cases with a rate, most of them small, a separate search from other random starts gave one over ten times higher in 1 (2%), by 300,000 times, and over ten times lower in 2.", "DFT refines only the potential's lowest saddle for a stage, unless that fails. "], "molecules": {"Sn(CH3)4": {"spin": "singlet", "reacting_bonds": ["Sn–C 2.14 Å, order 1.02"], "charges_e": ["Sn +0.52"], "dipole_D": 0.0, "symmetry_number": 12}, "SiHCl": {"spin": "singlet", "dipole_D": 1.05, "symmetry_number": 1}, "Sn(SiHClCH3)(CH3)3": {"spin": "singlet", "reacting_bonds": ["Sn–Si 2.53 Å, order 0.86", "Si–C 1.87 Å, order 1.13"], "charges_e": ["Sn +0.40", "Si +0.23"], "dipole_D": 2.12, "symmetry_number": 1}}, "the_parted_bond_in_the_product": "Sn–C 3.70 Å, order 0.00", "reaction_enthalpy_at_298_K_kJ_mol": {"ωB97M-V": -223.1, "PW6B95-D3(BJ)": -232.8, "PBE0-D3(BJ)": -248.4, "r²SCAN-D4": -249.8, "CCSD(T)": -225.8, "range": "26.7 kJ/mol, 11% of their mean size", "signs": "agree"}, "of_which_zero_point_kJ_mol": 12.2, "reaction_entropy_at_298_K_J_mol_K": -147.5, "ωB97M-V_reaction_free_energy_at_1_bar_kJ_mol": {"100 °C": -167.3, "200 °C": -151.6, "300 °C": -136.0, "400 °C": -120.3}, "paths": [{"whole_spin": "singlet", "tries": 128, "path": "The lowest found. A lower one may exist.", "stages": [{"saddle_between": "the reactants' complex and the product, by descents on the potential, whose saddle is like this one", "imaginary_mode_cm-1": "283i", "enthalpy_over_the_free_reactants_at_298_K_kJ_mol": {"ωB97M-V": 19.5, "PW6B95-D3(BJ)": 5.2, "PBE0-D3(BJ)": -3.4, "r²SCAN-D4": -8.6, "CCSD(T)": 18.0, "range": "28.1 kJ/mol, 257% of their mean size", "signs": "differ"}, "of_which_zero_point_kJ_mol": 7.1, "entropy_at_298_K_J_mol_K": -162.5, "parting": ["Sn–C 2.38 Å, order 0.54"], "forming": ["Sn–Si 2.71 Å, order 0.48", "Si–C 2.33 Å, order 0.58"], "charge_on_the_first_reactants_atoms_e": 0.17, "structure_Å": "Sn 0.00 0.00 0.00; C -0.46 1.66 -1.24; H -1.45 1.51 -1.69; H 0.28 1.76 -2.05; H -0.49 2.58 -0.64; C -1.70 -1.66 0.04; H -2.73 -1.94 0.32; H -1.04 -2.44 0.46; H -1.68 -1.68 -1.06; C 1.05 0.27 1.83; H 0.71 -0.48 2.56; H 2.13 0.14 1.67; H 0.85 1.27 2.24; C 1.17 -1.37 -1.16; H 0.68 -1.61 -2.11; H 2.14 -0.90 -1.39; H 1.36 -2.30 -0.61; Si -2.39 0.20 1.25; H -2.87 -0.77 2.30; Cl -4.11 0.43 0.06"}]}], "rates": {"°C": [100, 200, 300, 400], "log10_rate_constant_cm3_per_molecule_and_s": {"ωB97M-V": [-17.6, -16.9, -16.4, -16.0], "PW6B95-D3(BJ)": [-15.6, -15.3, -15.1, -14.9], "PBE0-D3(BJ)": [-14.4, -14.4, -14.3, -14.2], "r²SCAN-D4": [-13.7, -13.8, -13.8, -13.8], "CCSD(T)": [-17.4, -16.7, -16.2, -15.9], "range": [3.9, 3.1, 2.6, 2.2]}, "ωB97M-V_log10_chance_per_collision": [-8.1, -7.4, -7.0, -6.6], "ωB97M-V_limited_at_300_°C_by": "a saddle", "ωB97M-V_tunnelling_factor_at_the_highest_saddle": [1.1, 1.0, 1.0, 1.0]}, "doubts": ["A single product has to lose its energy in collisions, so at a reactor's low pressure the rate can be far lower, or the product may fall apart in another way."], "run_times": ["search over shapes, conformers and spins, with the learned potential OrbMol-v2, 3 runs (3 to 20 atoms): 14 to 50 s each on 4 vCPUs (AMD EPYC).", "ωB97X-D3(BJ) relaxations and vibrations, and single points in four functionals, in PySCF, 2 runs (17 to 20 atoms): 384 to 1,791 s each on 8 vCPUs (AMD EPYC).", "ωB97X-D3(BJ) relaxations and vibrations, and single points in four functionals, in PySCF (3 atoms): 33 s on 4 vCPUs (AMD EPYC).", "search for a reaction's path, with the learned potential OrbMol-v2, 2 runs (20 atoms): 627 to 694 s each on 16 vCPUs (AMD EPYC).", "ωB97X-D3(BJ) saddle search and vibrations, and single points in four functionals, in PySCF (20 atoms): 1,641 s on 8 vCPUs (AMD EPYC).", "CCSD(T) in a triple-zeta basis, and MP2 in that and a quadruple-zeta one, in PySCF, 2 runs (20 atoms): 3,812 to 6,819 s each on 32 vCPUs (AMD EPYC).", "CCSD(T) in a triple-zeta basis, and MP2 in that and a quadruple-zeta one, in PySCF (17 atoms): 1,463 s on 16 vCPUs (AMD EPYC).", "CCSD(T) in a triple-zeta basis, and MP2 in that and a quadruple-zeta one, in PySCF (3 atoms): 40 s on 4 vCPUs (AMD EPYC)."]}